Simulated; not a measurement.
{"reaction": "SiCl(CH3)3 + Si2H6 → CH3Si(CH3)2SiH3 + SiH3Cl", "what": "Silylation in the gas: Cl on Si changes places with SiH3 on the Si of Si2H6.", "about": "One reaction of two uncharged molecules in the gas. The first is a precursor for atomic layer or chemical vapour deposition, a fragment of one or the product of its earlier exchanges, and the other a co-reactant, etchant, by-product or radical that it may meet. Such reactions run where doses overlap, and are only analogues of those on a surface. The reaction was listed by rule, so the same pair may react faster in another way, and its molecules may never have been made. Each is taken as a monomer, though some, such as BH3 and many of Al's, dimerise. Formulas show which atoms are joined, and no multiple bonds.", "method": {"program": "PySCF 2.15.1, in Gaussian basis sets with density fitting. Elements beyond Kr have scalar-relativistic core potentials, and lighter ones no relativity.", "search": "The learned potential OrbMol-v2 searched each molecule's shapes, conformers and spins. It sought the path from random guesses with the bonds half made, and by drawing the free molecules together, and followed each saddle down on both sides. Isomers of one complex are taken to interconvert freely.", "structures": "The lowest few forms of each molecule and the lowest path's saddles were relaxed in ωB97X-D3(BJ), in def2-TZVP with def2-SVP on C and H. So were that path's intermediates, and the reactants' complex and the deepest one where the potential binds them by over 34 kJ/mol, in one whole spin. That functional also gave the harmonic vibrations (by finite differences), the dipoles, the Mayer bond orders and the Hirshfeld charges, whose free atoms are spherical, spin-restricted Hartree–Fock ones.", "energies": "Single points on those structures in def2-TZVPD, with no counterpoise correction. ωB97M-V is the main method, and each molecule has the spin that is lowest in it. Open shells are unrestricted, and so is a singlet saddle, pair's complex or molecule with a partly filled d shell, where ωB97X-D3(BJ) finds that lower. Those states were tested for stability only in that functional, from which the others start. The d⁰ molecules of Cr, Ru and Os were tested too, unless a doubt says otherwise, but are taken as open shells only where all four functionals prefer that by 8 kJ/mol or more, since exact exchange favours it. Other singlet molecules are restricted and untested. r²SCAN has no exact exchange, and usually puts barriers too low. Spin–orbit coupling is left out, but for the levels of free O, OH and halogen atoms, which are from separate first-order PBE0 runs in our DFT code.", "CCSD(T)": "On restricted Hartree–Fock orbitals with a frozen core, in def2-TZVPP, plus MP2's change on going to def2-QZVPP. It isn't extrapolated to a complete basis. Transition metals' outer s and p shells, and the d shells of Ga to Br and In to I, are correlated in these valence bases with no counterpoise correction, which overbinds their saddles and complexes (by up to 26 kJ/mol, or 39%, in a few tests in MP2).", "thermal_terms": "Ideal gases at 1 bar, of rigid rotors with unscaled harmonic vibrations, each in one conformer. The entropy of modes under about 100 cm⁻¹ is damped by Grimme's formula. All the methods share these terms.", "rates": "Transition-state theory from the free reactants over each saddle, with Eckart's tunnelling. That is in series with their meeting, as hard spheres 5 Å across, and with the products' parting, by detailed balance with such a meeting (or for a single product, with its falling apart at kT/h). They're forward rates, in the limit of high pressure, with any complex in a steady state. An error of 10 kJ/mol changes one eightfold at 300 °C. The shared entropies' error can be tenfold too, and isn't in the spread."}, "known_errors": ["Against measurements on small molecules, ωB97M-V missed three of our five marks. Its reaction enthalpies are off by 7 kJ/mol on average (8%) in 27 cases with no transition metal, which passed, and by 20 (24%) in 14 with one, which missed. Its 16 rates of abstraction are off threefold on average, which passed. Its 12 other rates are off twentyfold, and their changes between like cases by 106%, which missed. The worst are its only two of transition metals: Ti(NMe2)4 with NH3 is ten million times too slow, for no known reason, and Fe(CO)4 with H2, which changes spin, 20,000 times too fast. Its 20 activation energies are off by 7 kJ/mol (42%), which missed. In that order CCSD(T), which lacks that Ti case, is off by 6%, 16%, elevenfold, eightfold and 21%. Four more cases have no calculated rate. Nearly all the rates are of silanes and germanes, and none is of Mo, W, Ru, Rh or Ir, nor of an exchange between centres, a silylation, an addition to an oxo or a transfer of O.", "In 47 random cases with a rate, most of them small, a separate search from other random starts gave one over ten times higher in 1 (2%), by 300,000 times, and over ten times lower in 2.", "DFT refines only the potential's lowest saddle for a stage, unless that fails. "], "molecules": {"SiCl(CH3)3": {"spin": "singlet", "reacting_bonds": ["Si–Cl 2.08 Å, order 1.09"], "charges_e": ["Si +0.39"], "dipole_D": 2.32, "symmetry_number": 3}, "Si2H6": {"spin": "singlet", "reacting_bonds": ["Si–Si 2.33 Å, order 0.95"], "charges_e": ["Si +0.20"], "dipole_D": 0.0, "symmetry_number": 6}, "CH3Si(CH3)2SiH3": {"spin": "singlet", "reacting_bonds": ["Si–Si 2.33 Å, order 0.93"], "charges_e": ["Si +0.29"], "dipole_D": 1.33, "symmetry_number": 3}, "SiH3Cl": {"spin": "singlet", "reacting_bonds": ["Si–Cl 2.05 Å, order 1.13"], "charges_e": ["Si +0.34"], "dipole_D": 1.34, "symmetry_number": 3}}, "reaction_enthalpy_at_298_K_kJ_mol": {"ωB97M-V": 32.0, "PW6B95-D3(BJ)": 30.5, "PBE0-D3(BJ)": 30.9, "r²SCAN-D4": 32.7, "CCSD(T)": 30.1, "range": "2.6 kJ/mol, 8% of their mean size", "signs": "agree"}, "of_which_zero_point_kJ_mol": 1.1, "reaction_entropy_at_298_K_J_mol_K": 6.2, "ωB97M-V_reaction_free_energy_at_1_bar_kJ_mol": {"100 °C": 30.0, "200 °C": 29.9, "300 °C": 29.8, "400 °C": 29.9}, "paths": [{"whole_spin": "singlet", "tries": 128, "path": "The lowest found. A lower one may exist.", "stages": [{"saddle_between": "the reactants' complex and the products' complex, by descents on the potential, whose saddle is like this one", "imaginary_mode_cm-1": "293i", "enthalpy_over_the_free_reactants_at_298_K_kJ_mol": {"ωB97M-V": 260.0, "PW6B95-D3(BJ)": 242.9, "PBE0-D3(BJ)": 244.5, "r²SCAN-D4": 250.4, "CCSD(T)": 277.4, "range": "34.5 kJ/mol, 14% of their mean size", "signs": "agree"}, "of_which_zero_point_kJ_mol": 9.6, "entropy_at_298_K_J_mol_K": -174.2, "parting": ["Si–Cl 2.59 Å, order 0.42", "Si–Si 2.44 Å, order 0.65"], "forming": ["Si–Si 2.66 Å, order 0.42", "Si–Cl 2.43 Å, order 0.53"], "other_bonds_between_the_two": ["Si–Si 2.86 Å, order 0.26"], "charge_on_the_first_reactants_atoms_e": -0.02, "structure_Å": "C 0.00 0.00 0.00; H 0.77 -0.04 0.79; H -0.66 0.87 0.18; H 0.50 0.15 -0.97; Si -1.02 -1.56 0.05; C 0.05 -2.89 0.85; H 0.18 -2.57 1.90; H -0.44 -3.88 0.86; H 1.06 -3.00 0.42; C -2.47 -1.45 1.22; H -2.06 -0.97 2.13; H -2.84 -2.44 1.51; H -3.30 -0.84 0.84; Cl -2.43 -0.46 -1.82; Si -0.25 -2.92 -2.10; H 0.79 -1.88 -1.98; H -0.65 -2.95 -3.54; H 0.27 -4.24 -1.69; Si -2.68 -2.88 -1.87; H -2.34 -4.36 -1.92; H -3.33 -2.69 -3.18; H -3.56 -2.82 -0.69"}]}], "rates": {"°C": [100, 200, 300, 400], "log10_rate_constant_cm3_per_molecule_and_s": {"ωB97M-V": [-51.9, -44.1, -38.9, -35.3], "PW6B95-D3(BJ)": [-49.5, -42.2, -37.4, -34.0], "PBE0-D3(BJ)": [-49.7, -42.4, -37.5, -34.1], "r²SCAN-D4": [-50.6, -43.0, -38.1, -34.6], "CCSD(T)": [-54.4, -46.0, -40.5, -36.7], "range": [4.9, 3.8, 3.1, 2.7]}, "ωB97M-V_log10_chance_per_collision": [-42.5, -34.7, -29.6, -26.0], "ωB97M-V_limited_at_300_°C_by": "a saddle", "ωB97M-V_tunnelling_factor_at_the_highest_saddle": [1.1, 1.0, 1.0, 1.0]}, "run_times": ["search over shapes, conformers and spins, with the learned potential OrbMol-v2, 4 runs (5 to 17 atoms): 12 to 29 s each on 4 vCPUs (AMD EPYC, Intel Xeon).", "ωB97X-D3(BJ) relaxations and vibrations, and single points in four functionals, in PySCF, 2 runs (14 to 17 atoms): 279 to 369 s each on 8 vCPUs (AMD EPYC, Intel Xeon).", "ωB97X-D3(BJ) relaxations and vibrations, and single points in four functionals, in PySCF, 2 runs (5 to 8 atoms): 37 to 60 s each on 4 vCPUs (AMD EPYC).", "search for a reaction's path, with the learned potential OrbMol-v2, 2 runs (22 atoms): 515 to 527 s each on 16 vCPUs (AMD EPYC).", "ωB97X-D3(BJ) saddle search and vibrations, and single points in four functionals, in PySCF (22 atoms): 1,553 s on 8 vCPUs (AMD EPYC).", "CCSD(T) in a triple-zeta basis, and MP2 in that and a quadruple-zeta one, in PySCF (22 atoms): 3,560 s on 32 vCPUs (AMD EPYC).", "CCSD(T) in a triple-zeta basis, and MP2 in that and a quadruple-zeta one, in PySCF, 2 runs (14 to 17 atoms): 504 to 1,156 s each on 16 vCPUs (AMD EPYC).", "CCSD(T) in a triple-zeta basis, and MP2 in that and a quadruple-zeta one, in PySCF, 2 runs (5 to 8 atoms): 24 to 59 s each on 4 vCPUs (AMD EPYC)."]}